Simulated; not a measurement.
{"series": "Diffusion of Mn along interfaces of Ru (hcp)", "what_changes": "the liner or cap", "about": "These values are gathered from the members' own records, and the series may have further members that aren't given here. A pair of members is compared in the methods that have both. The methods disagree on it if two put it in opposite orders, each by more than any stated margin, and it's otherwise too close to tell if one is within that margin. Signs are counted likewise. A percentage is null where the mean size is within the margin. Agreement between methods doesn't show that they're right.", "quantities": [{"quantity": "activation energy in the easiest direction, in eV", "methods_and_checks": ["r²SCAN forms and saddles in the DFT code, from a learned potential's search, with the other methods as single points on those structures, scaled to their own lattices. They're at 0 K, with one defect in a small periodic cell. Each activation energy counts from the lowest state in its own cell, so an interface that binds the mover can have a higher one than the crystal and still carry more. H, B, C, N and O were made to travel only as interstitials. Guests weren't tried inside the liner or cap. This sort missed its lab check, of activation energies along wires' interfaces. Differences between liners or caps were off by 0.39 eV, or 128% of their measured size. Real liners and caps are often amorphous, and ours are crystals."], "members": [{"member": "coincidence interface of Ru(0001) with N-terminated TiN(111)", "r²SCAN": 3.16, "PBEsol": 3.78, "RPBE": 2.85}, {"member": "coincidence interface of Ru(0001) with Si-terminated 3C-SiC(111)", "r²SCAN": 3.84, "PBEsol": 3.19, "RPBE": 3.13}, {"member": "coincidence interface of Ru(0001) with Ta-terminated WC-type TaN(0001)", "note": "For Mn in place of Ru, with one Ru vacancy, at the interface: the host can rebuild around it into a structure that is 0.59 eV lower in r²SCAN, at the relaxations' settings. That was set aside, so its forms here are only metastable, and a route through rebuilt ones might have a lower top.", "r²SCAN": 3.64, "PBEsol": 4.22, "RPBE": 3.55}, {"member": "coincidence interface of Ru(0001) with Ti-terminated TiN(111)", "r²SCAN": 3.96, "PBEsol": 4.35, "RPBE": 3.75}, {"member": "coincidence interface of Ru(0001) with β-Si3N4(0001)", "r²SCAN": 2.58, "PBEsol": 2.62, "RPBE": 2.39}], "agreement": {"margin": 0.05, "PBEsol against r²SCAN": {"on_each_member's_sign": {"agree": 5, "disagree": 0}, "on_each_pair's_order": {"agree": 8, "disagree": 2}, "mean_difference": 0.196, "mean_absolute_difference_as_percent_of_the_mean_size": 13.3, "mean_absolute_difference_in_changes_between_members_as_percent_of_their_mean_size": 89.5}, "RPBE against r²SCAN": {"on_each_member's_sign": {"agree": 5, "disagree": 0}, "on_each_pair's_order": {"agree": 9, "disagree": 1}, "mean_difference": -0.302, "mean_absolute_difference_as_percent_of_the_mean_size": 8.8, "mean_absolute_difference_in_changes_between_members_as_percent_of_their_mean_size": 39.5}}}, {"quantity": "segregation energy of the lowest state, in eV (negative where it's bound)", "methods_and_checks": ["r²SCAN forms and saddles in the DFT code, from a learned potential's search, with the other methods as single points on those structures, scaled to their own lattices. They're at 0 K, with one defect in a small periodic cell. Each activation energy counts from the lowest state in its own cell, so an interface that binds the mover can have a higher one than the crystal and still carry more. H, B, C, N and O were made to travel only as interstitials. Guests weren't tried inside the liner or cap. This sort missed its lab check, of activation energies along wires' interfaces. Differences between liners or caps were off by 0.39 eV, or 128% of their measured size. Real liners and caps are often amorphous, and ours are crystals."], "members": [{"member": "coincidence interface of Ru(0001) with N-terminated TiN(111)", "r²SCAN": -1.06, "PBEsol": -0.69, "RPBE": -0.79}, {"member": "coincidence interface of Ru(0001) with Si-terminated 3C-SiC(111)", "r²SCAN": -0.54, "PBEsol": -0.11, "RPBE": -0.32}, {"member": "coincidence interface of Ru(0001) with Ta-terminated WC-type TaN(0001)", "note": "For Mn in place of Ru, with one Ru vacancy, at the interface: the host can rebuild around it into a structure that is 0.59 eV lower in r²SCAN, at the relaxations' settings. That was set aside, so its forms here are only metastable, and a route through rebuilt ones might have a lower top.", "r²SCAN": -0.12, "PBEsol": -0.13, "RPBE": -0.09}, {"member": "coincidence interface of Ru(0001) with Ti-terminated TiN(111)", "r²SCAN": -0.13, "PBEsol": -0.09, "RPBE": -0.1}, {"member": "coincidence interface of Ru(0001) with β-Si3N4(0001)", "r²SCAN": -0.79, "PBEsol": -0.35, "RPBE": -0.55}], "agreement": {"margin": 0.05, "PBEsol against r²SCAN": {"on_each_member's_sign": {"agree": 5, "disagree": 0}, "on_each_pair's_order": {"agree": 7, "disagree": 0, "too_close_to_tell": 3}, "mean_difference": 0.254, "mean_absolute_difference_as_percent_of_the_mean_size": 48.9, "mean_absolute_difference_in_changes_between_members_as_percent_of_their_mean_size": 50.8}, "RPBE against r²SCAN": {"on_each_member's_sign": {"agree": 5, "disagree": 0}, "on_each_pair's_order": {"agree": 9, "disagree": 0, "too_close_to_tell": 1}, "mean_difference": 0.158, "mean_absolute_difference_as_percent_of_the_mean_size": 29.9, "mean_absolute_difference_in_changes_between_members_as_percent_of_their_mean_size": 27.2}}}, {"quantity": "activation energy in the easiest direction less the perfect crystal's, in eV", "methods_and_checks": ["r²SCAN forms and saddles in the DFT code, from a learned potential's search, with the other methods as single points on those structures, scaled to their own lattices. They're at 0 K, with one defect in a small periodic cell. Each activation energy counts from the lowest state in its own cell, so an interface that binds the mover can have a higher one than the crystal and still carry more. H, B, C, N and O were made to travel only as interstitials. Guests weren't tried inside the liner or cap. This sort missed its lab check, of activation energies along wires' interfaces. Differences between liners or caps were off by 0.39 eV, or 128% of their measured size. Real liners and caps are often amorphous, and ours are crystals."], "members": [{"member": "coincidence interface of Ru(0001) with N-terminated TiN(111)", "r²SCAN": -1.82, "PBEsol": -1.48, "RPBE": -1.78}, {"member": "coincidence interface of Ru(0001) with Si-terminated 3C-SiC(111)", "r²SCAN": -1.14, "PBEsol": -2.08, "RPBE": -1.5}, {"member": "coincidence interface of Ru(0001) with Ta-terminated WC-type TaN(0001)", "note": "For Mn in place of Ru, with one Ru vacancy, at the interface: the host can rebuild around it into a structure that is 0.59 eV lower in r²SCAN, at the relaxations' settings. That was set aside, so its forms here are only metastable, and a route through rebuilt ones might have a lower top.", "r²SCAN": -1.34, "PBEsol": -1.04, "RPBE": -1.09}, {"member": "coincidence interface of Ru(0001) with Ti-terminated TiN(111)", "r²SCAN": -1.02, "PBEsol": -0.91, "RPBE": -0.88}, {"member": "coincidence interface of Ru(0001) with β-Si3N4(0001)", "r²SCAN": -2.4, "PBEsol": -2.64, "RPBE": -2.24}], "agreement": {"margin": 0.05, "PBEsol against r²SCAN": {"on_each_member's_sign": {"agree": 5, "disagree": 0}, "on_each_pair's_order": {"agree": 8, "disagree": 2}, "mean_difference": -0.086, "mean_absolute_difference_as_percent_of_the_mean_size": 25.0, "mean_absolute_difference_in_changes_between_members_as_percent_of_their_mean_size": 90.1}, "RPBE against r²SCAN": {"on_each_member's_sign": {"agree": 5, "disagree": 0}, "on_each_pair's_order": {"agree": 9, "disagree": 1}, "mean_difference": 0.046, "mean_absolute_difference_as_percent_of_the_mean_size": 12.3, "mean_absolute_difference_in_changes_between_members_as_percent_of_their_mean_size": 39.0}}}, {"quantity": "activation energy of that mover's dilute flux in the easiest direction less the perfect crystal's, in eV (with the segregation energy counted)", "methods_and_checks": ["r²SCAN forms and saddles in the DFT code, from a learned potential's search, with the other methods as single points on those structures, scaled to their own lattices. They're at 0 K, with one defect in a small periodic cell. Each activation energy counts from the lowest state in its own cell, so an interface that binds the mover can have a higher one than the crystal and still carry more. H, B, C, N and O were made to travel only as interstitials. Guests weren't tried inside the liner or cap. This sort missed its lab check, of activation energies along wires' interfaces. Differences between liners or caps were off by 0.39 eV, or 128% of their measured size. Real liners and caps are often amorphous, and ours are crystals."], "members": [{"member": "coincidence interface of Ru(0001) with N-terminated TiN(111)", "r²SCAN": -2.88, "PBEsol": -2.17, "RPBE": -2.58}, {"member": "coincidence interface of Ru(0001) with Si-terminated 3C-SiC(111)", "r²SCAN": -1.68, "PBEsol": -2.19, "RPBE": -1.82}, {"member": "coincidence interface of Ru(0001) with Ta-terminated WC-type TaN(0001)", "note": "For Mn in place of Ru, with one Ru vacancy, at the interface: the host can rebuild around it into a structure that is 0.59 eV lower in r²SCAN, at the relaxations' settings. That was set aside, so its forms here are only metastable, and a route through rebuilt ones might have a lower top.", "r²SCAN": -1.46, "PBEsol": -1.18, "RPBE": -1.17}, {"member": "coincidence interface of Ru(0001) with Ti-terminated TiN(111)", "r²SCAN": -1.15, "PBEsol": -1.0, "RPBE": -0.98}, {"member": "coincidence interface of Ru(0001) with β-Si3N4(0001)", "r²SCAN": -3.18, "PBEsol": -2.99, "RPBE": -2.79}], "agreement": {"margin": 0.05, "PBEsol against r²SCAN": {"on_each_member's_sign": {"agree": 5, "disagree": 0}, "on_each_pair's_order": {"agree": 9, "disagree": 0, "too_close_to_tell": 1}, "mean_difference": 0.164, "mean_absolute_difference_as_percent_of_the_mean_size": 17.8, "mean_absolute_difference_in_changes_between_members_as_percent_of_their_mean_size": 46.9}, "RPBE against r²SCAN": {"on_each_member's_sign": {"agree": 5, "disagree": 0}, "on_each_pair's_order": {"agree": 10, "disagree": 0}, "mean_difference": 0.202, "mean_absolute_difference_as_percent_of_the_mean_size": 12.5, "mean_absolute_difference_in_changes_between_members_as_percent_of_their_mean_size": 21.7}}}]}